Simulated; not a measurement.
{"formula": "HfPd3Au2", "space_group": "Cmmm", "property": "plasma frequency and Fermi velocity", "method": {"name": "r²SCAN", "program": "The DFT code and BoltzTraP2 26.3.1", "known_error": "In our tests on 28 metals, its plasma frequencies missed the measured ones by 13% in the median and were mostly too high, most of all in the magnets Fe and FeSn, at 1.7 and 2.6 times the measured."}, "notes": ["BoltzTraP2 interpolated the bands from 342 irreducible k-points. The sums over the Fermi surface are at 300 K, without spin–orbit coupling. The plasma frequency is Drude's, unscreened. All electrons are taken to have one mean free path λ, which isn't calculated. Correlations that make electrons heavier are left out."], "values": {"plasma_frequency_eV": 4.42, "rms_fermi_velocity_1e5_m_per_s": 6.47, "resistivity_times_mean_free_path_1e-16_ohm_m2": 17.5, "lowest_plasma_frequency_eV": 3.2, "highest_plasma_frequency_eV": 5.3, "resistivity_times_mean_free_path_along_best_axis_1e-16_ohm_m2": 12.2, "resistivity_times_mean_free_path_along_worst_axis_1e-16_ohm_m2": 30.7}, "structure": {"cell": {"a": 4.065, "b": 12.343, "c": 3.922}, "sites": [["Hf", "2a", 0, 0, 0], ["Pd", "2c", 0.5, 0, 0.5], ["Pd", "4j", 0, 0.1627, 0.5], ["Au", "4i", 0, 0.3368, 0]], "relaxed_in": "r²SCAN", "starting_structure": "a guess, made by putting other elements into another crystal's structure, and relaxing or resizing it with learned potentials"}, "ground_state": {"method": "r²SCAN", "program": "dft", "energy_above_hull_meV_per_atom": 0, "magnetic_order": "none"}, "notes_on_the_results": {"notes": ["The plasma frequency is 5.30 eV along c, 4.51 along a and 3.20 along b, with a root mean square of 4.42. On their own k-mesh, these sums have 0.29 states per eV and atom at the Fermi level.", "The resistivity times λ is 12.2 × 10⁻¹⁶ Ω m² along c, 17.7 along a and 30.7 along b, with a harmonic mean of 17.5."]}, "run_times": {"this_property": ["r²SCAN single point with band energies (6 atoms, 480 k-points, bands at 136 k-points): 21 s on 4 vCPUs (AMD EPYC).", "r²SCAN single point with band energies, 2 runs (6 atoms, 480 k-points): 9 s (bands at 342 k-points) and 14 s (bands at 320 k-points) on 16 vCPUs (AMD EPYC).", "BoltzTraP2, band interpolation and Boltzmann transport, 2 runs (6 atoms, 3 bands): 11 s (136 irreducible k-points) and 12 s (342 irreducible k-points) on 4 vCPUs (AMD EPYC).", "Together these used 9.1 vCPU-minutes."]}}